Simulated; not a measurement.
{"film": "amorphous In–Ga–Zn oxide (In:Ga:Zn = 4:2:3)", "defect": "one H in an oxygen vacancy", "series": "Single H atoms in oxygen vacancies in amorphous In–Ga–Zn oxide (In:Ga:Zn = 4:2:3), from site to site", "method": "Plane-wave PAW DFT in our DFT code, at the one k-point (¼, ¼, ¼) and at the film's own fixed lattice. r²SCAN found the structures, with the middle of a smooth cutoff at 330 eV in the searches and then at 540 eV. HSE06, DD-PBE0 and HISS are single points at those structures, at 510 eV. DD-PBE0 has 1/ε∞ = 0.267 of exact exchange, by the film's calculated ε∞, and HISS is a double range-separated hybrid. An even number of electrons was relaxed without spin, and then tested for a lower magnetic state in r²SCAN, but in the hybrids only at saddles with a narrow gap. \"HSE06, relaxed\" is no single point, but has each structure converged again in HSE06. At each charge DFT relaxed starting structures about the site, and for a full shell that stayed there a learned potential proposed more. The lowest form at the site was taken, which needn't be the lowest in the cell. Where hops were searched, it then settled, step by step, into any lower minimum that it reaches with its electrons kept, either over less than 0.2 eV or, if that minimum is no hop away, by a way no higher than its lowest hop. Values are for the settled form unless they say otherwise. Only forms with the H on metal were searched, and a hydroxyl beside trapped electrons may lie lower. Further electrons count as the defect's if a metal within 4.2 Å of the H has a good share of them, so their trap may be a new bond beside it. Some starts at −1 moved metals or an O by 1 to 3 Å to make room for one, and how fast such a form arises is unknown. The learned potential followed up only the first round of those starts, and only where that gave a new or lower form. A hop moves an O or H by over 1.5 Å to another site, or changes what an H is bonded to. It keeps any trapped electrons at every minimum and saddle on its way, and in r²SCAN has a barrier back of at least 0.15 eV. Its barrier is r²SCAN's highest saddle over the start, with no zero-point energy or correction for images. Where it has several, those within 0.1 eV of that one were tested too, and some lower ones, as where its prefactor is large. Its rate adds the waiting time over any of them that lengthens the wait by a quarter or more in some method. An untested one may still be the slowest. A rate is along that one way, and counts no time in any minimum but the start. A hop's end may fall further. A single hop may be undone, so these aren't the activation energies of diffusion. Climbing-image nudged elastic bands (NEBs) ran towards the likeliest neighbouring minima. A saddle was sought at each hump, and any that converged was relaxed down both sides, until saddles, or NEBs with no hump, joined the two ends, or a few rounds had run. The lowest hops found are given, with each sort of end in turn. Rates are from harmonic transition-state theory with quantum modes and no thermal expansion, times Skodje and Truhlar's tunnelling factor for a parabolic barrier. A prefactor is one saddle's rate divided by exp(−barrier/kT), so it includes the zero-point energy, which the barrier leaves out. Every method's rate has r²SCAN's prefactor, in which any other mode within 15 cm⁻¹ of zero counts as 15. The modes are the whole cell's, at the lower cutoff. Structures and charges are r²SCAN's. In, Ga and Zn count as bonded to O within 2.65, 2.35 and 2.5 Å, and to H within 2.45, 2.2 and 2.25. A bond to O is broken or made if it passes that by 0.15 Å on both sides. Coordinates are in Å from the O, the vacant site, the H or the middle of two H.", "film's_making": "The film is modelled by 6 cubic, periodic and stoichiometric cells of 168 atoms, with no surface and no hydrogen of their own. A learned potential cooled each from a melt, at 10 K/ps from 1,900 to 700 K, at no pressure. 2 more of this film's cells were dropped for beginning to crystallise. r²SCAN relaxed the cells to zero pressure, though a cube keeps a shear stress of about 1 GPa, and aged them: it put a vacancy (neutral, and +2) or a proton at each O, or a hydride beside each metal atom, relaxed, undid that and relaxed again, and kept any form that was over 0.04 eV lower with no O–O or metal–metal bond. A wider search can still find lower ones. A sputtered or ALD film isn't made so, and its structure may differ.", "known_errors": "At 34 sites r²SCAN's search was repeated with twice the effort and another seed. Of their 50 lowest barriers, 37 stayed within 0.05 eV. The rest moved by a median of 24%, and three several-fold, mostly as the defect began in another form. At the full cutoff and with opposite finite differences, 12 hops' r²SCAN prefactors moved by 0.08 of a decade (root mean square; 20%), but the harmonic approximation itself wasn't tested. Converged again in cells eight times as large, in r²SCAN at the lower cutoff, 61 barriers moved by 0.10 eV (root mean square; 12% of their mean), and most where the defect rearranges the film widely. Nine more had saddles whose filled level lay over r²SCAN's conduction edge or within 0.3 eV of it, and at least four of those ionised. Even with their electrons kept at the defect, the nine fell by 25% on average (17% in HSE06 at those structures), and two by over 75%. At the same structures, 31 r²SCAN barriers differed in VASP by 0.05 eV (root mean square; 6%). Against the RPA at the same structures, 36 barriers of defects with H were on average 12% lower in r²SCAN, and 7 to 8% in HSE06 and DD-PBE0, while HISS's scattered by 12%. For 24 of bare vacancies, the root mean square difference was 5% in HSE06 and DD-PBE0, 10% in r²SCAN and 14% in HISS.", "lab_check": "We found no measured barrier or rate that is known to be this defect's, so these values are unchecked. Models of films' anneals and transistors' drift that were built on like calculations have missed their tests against measurements.", "cell": {"atoms": "In32 Ga16 Zn24 O96", "side_Å": 12.96, "film's_density_g/cm³": 6.04}, "site": "cell 4, site 80 (In3Zn), an O that was chosen at random, apart from its cell's others", "charges": [{"charge": "+1", "start": {"vacant_O_site_in_the_perfect_film": {"its_metals_(and_how_many_O_each_has)": "Zn at 1.94 Å (4 O), In at 2.12 Å (5 O), In at 2.24 Å (5 O), In at 2.28 Å (6 O)", "Bader_charge_e": -1.27, "electron's_potential_energy_over_the_mean_at_O_eV": -0.16}, "hydrogen_is": "H on metal", "hydrogen": [{"nearest_O_Å": 2.646, "its_metals": "Zn at 1.62 Å (3 O), In at 2.01 Å (5 O)", "Bader_charge_e": -0.45}]}, "search": "48 relaxations at neighbouring places, 29 NEBs and 41 saddles", "ionising": "It can give electrons to the conduction band, as it becomes a hydroxyl. In r²SCAN the lowest such way found has its top 1.40 eV over the start. That is only an upper bound, and has no rate, since the band lies well over its true edge at this k-point.", "hops": [{"hop": "from H on metal to a hydroxyl", "saddles_on_the_way": 1, "H_moves_Å": [1.97], "film's_change": {"furthest_move": "Zn by 0.56 Å", "move_over_0.5_Å": "1 Zn", "bonds_broken": "1 Zn–O", "bonds_made": "1 Zn–O"}, "saddle": {"its_unstable_mode_moves_most": "H", "hydrogen": [{"nearest_O_Å": 1.393, "next_O_Å": 2.69, "between_those_O_Å": 2.75, "nearest_O's_metals": "Zn at 1.91 Å (4 O), Zn at 1.97 Å (4 O), In at 2.07 Å (5 O)", "its_metals": "Zn at 1.73 Å (3 O)", "Bader_charge_e": -0.02}], "atoms_within_3.5_Å_of_the_moving_H_xyz": "H 0.00 0.00 0.00; O -0.83 0.61 0.94; Zn 1.50 -0.70 0.47; Zn -2.29 -0.52 0.45; In -0.47 -1.00 -2.25; O 1.73 0.72 1.94; O -2.27 -0.24 -1.48; Zn -1.27 2.49 0.55; O -1.70 -2.29 0.83; In -0.38 0.45 2.94; O 0.42 3.12 -0.11; O 1.55 -2.27 1.76; O 2.48 1.86 -1.19; In 0.61 2.55 -2.14; O -0.68 1.16 -3.19; In 2.36 2.43 0.83", "imaginary_wavenumber_cm⁻¹": 1311}, "end": {"hydrogen_is": "a hydroxyl", "hydrogen": [{"nearest_O_Å": 0.988, "next_O_Å": 2.39, "between_those_O_Å": 2.75, "nearest_O's_metals": "Zn at 1.95 Å (4 O), Zn at 2.04 Å (4 O), In at 2.11 Å (5 O)", "Bader_charge_e": 0.51}], "trapped_electrons": {"of_the_highest_filled_level": "Zn with 3 O has 20% (and gains 0.58 e), In with 5 O has 11% (and gains 0.35 e)", "closest_of_those_metals": "Zn–In at 3.24 Å, against 3.39 in the perfect film"}}, "end_over_the_start_eV": {"r²SCAN": 0.76, "HSE06": 0.77, "DD-PBE0": 0.82, "HISS": 1.08}, "barrier_eV": {"r²SCAN": 1.28, "HSE06": 1.41, "DD-PBE0": 1.46, "HISS": 1.74, "HSE06, relaxed": 1.41}, "barrier's_range_across_methods": {"eV": 0.46, "percent_of_their_mean": 31}, "zero-point_change_eV": -0.1, "rates": {"100 °C": {"prefactor_THz": 1800.0, "log10_of_the_rate_per_second": {"r²SCAN": -2.1, "HSE06": -3.8, "DD-PBE0": -4.4, "HISS": -8.3, "HSE06, relaxed": -3.7}, "range_in_decades": 6.2, "H's_rate_over_D's": 4.0}, "250 °C": {"prefactor_THz": 500.0, "log10_of_the_rate_per_second": {"r²SCAN": 2.3, "HSE06": 1.1, "DD-PBE0": 0.7, "HISS": -2.1, "HSE06, relaxed": 1.2}, "range_in_decades": 4.4, "H's_rate_over_D's": 2.2}, "400 °C": {"prefactor_THz": 310.0, "log10_of_the_rate_per_second": {"r²SCAN": 4.9, "HSE06": 3.9, "DD-PBE0": 3.6, "HISS": 1.5, "HSE06, relaxed": 4.0}, "range_in_decades": 3.4, "H's_rate_over_D's": 1.8}}, "notes": ["At the end, relaxing in HSE06 led to another structure, with a move of 0.8 Å, so that has no value."]}, {"hop": "from H on metal to a hydroxyl", "saddles_on_the_way": 1, "H_moves_Å": [2.33], "film's_change": {"furthest_move": "O by 0.49 Å", "bonds_broken": "1 In–O"}, "saddle": {"its_unstable_mode_moves_most": "H", "hydrogen": [{"nearest_O_Å": 1.409, "next_O_Å": 2.83, "between_those_O_Å": 3.53, "nearest_O's_metals": "In at 2.15 Å (5 O), In at 2.24 Å (6 O), In at 2.51 Å (6 O), In at 2.64 Å (5 O)", "its_metals": "Zn at 1.99 Å (3 O), In at 2.12 Å (5 O), In at 2.33 Å (5 O)", "Bader_charge_e": -0.06}], "atoms_within_3.5_Å_of_the_moving_H_xyz": "H 0.00 0.00 0.00; O 0.10 -1.17 -0.77; Zn 0.54 1.32 1.39; In -0.93 1.13 -1.52; In 2.01 -0.25 -1.16; O -2.18 -0.33 1.78; O 1.04 -0.24 2.65; O 0.98 1.08 -2.50; Zn -0.71 -1.14 2.68; O 3.00 0.61 0.50; In -0.44 -3.22 -0.05; O -2.69 1.81 -0.60; Zn -2.67 1.44 1.31; O -1.17 2.47 1.85; O -1.91 -0.45 -2.73", "imaginary_wavenumber_cm⁻¹": 1445}, "end": {"hydrogen_is": "a hydroxyl", "hydrogen": [{"nearest_O_Å": 0.98, "next_O_Å": 2.07, "between_those_O_Å": 3.02, "nearest_O's_metals": "In at 2.18 Å (6 O), In at 2.24 Å (5 O)", "Bader_charge_e": 0.57}], "trapped_electrons": {"of_the_highest_filled_level": "In with 4 O has 16% (and gains 0.55 e), Zn with 3 O has 15% (and gains 0.34 e)", "closest_of_those_metals": "In–Zn at 3.19 Å, against 3.39 in the perfect film"}}, "end_over_the_start_eV": {"r²SCAN": 0.29, "HSE06": 0.22, "DD-PBE0": 0.26, "HISS": 0.48, "HSE06, relaxed": 0.2}, "barrier_eV": {"r²SCAN": 1.35, "HSE06": 1.39, "DD-PBE0": 1.43, "HISS": 1.68, "HSE06, relaxed": 1.38}, "barrier's_range_across_methods": {"eV": 0.34, "percent_of_their_mean": 23}, "zero-point_change_eV": -0.09, "rates": {"100 °C": {"prefactor_THz": 4200.0, "log10_of_the_rate_per_second": {"r²SCAN": -2.6, "HSE06": -3.1, "DD-PBE0": -3.6, "HISS": -7.1, "HSE06, relaxed": -3.0}, "range_in_decades": 4.6, "H's_rate_over_D's": 6.5}, "250 °C": {"prefactor_THz": 750.0, "log10_of_the_rate_per_second": {"r²SCAN": 1.9, "HSE06": 1.5, "DD-PBE0": 1.1, "HISS": -1.3, "HSE06, relaxed": 1.6}, "range_in_decades": 3.3, "H's_rate_over_D's": 2.5}, "400 °C": {"prefactor_THz": 440.0, "log10_of_the_rate_per_second": {"r²SCAN": 4.6, "HSE06": 4.3, "DD-PBE0": 4.0, "HISS": 2.0, "HSE06, relaxed": 4.3}, "range_in_decades": 2.5, "H's_rate_over_D's": 1.9}}}, {"hop": "from H on metal to a hydroxyl", "saddles_on_the_way": 1, "H_moves_Å": [2.52], "film's_change": {"furthest_move": "In by 0.92 Å", "move_over_0.5_Å": "1 In and 1 O", "bonds_broken": "3 In–O", "bonds_made": "2 In–O"}, "saddle": {"its_unstable_mode_moves_most": "H", "hydrogen": [{"nearest_O_Å": 1.411, "next_O_Å": 2.73, "between_those_O_Å": 3.34, "nearest_O's_metals": "Zn at 2.03 Å (4 O), In at 2.18 Å (5 O), In at 2.42 Å (5 O)", "its_metals": "Zn at 2.03 Å (3 O), In at 2.11 Å (5 O), In at 2.37 Å (5 O)", "Bader_charge_e": -0.04}], "atoms_within_3.5_Å_of_the_moving_H_xyz": "H 0.00 0.00 0.00; O 0.27 -0.31 -1.35; Zn -0.10 -0.11 2.03; In -1.82 -1.01 -0.36; In 1.31 -1.94 -0.36; O 1.38 2.33 0.37; O 2.34 -1.03 1.23; O -0.60 -2.89 -0.29; O -1.84 1.65 -1.66; In -0.52 2.89 -0.58; Zn 0.86 0.96 -2.82; O -1.90 0.86 2.59; O -3.45 0.22 0.09", "imaginary_wavenumber_cm⁻¹": 1479}, "end": {"hydrogen_is": "a hydroxyl", "hydrogen": [{"nearest_O_Å": 0.975, "next_O_Å": 2.12, "between_those_O_Å": 3.03, "nearest_O's_metals": "Zn at 2.00 Å (4 O), In at 2.26 Å (5 O)", "Bader_charge_e": 0.55}], "trapped_electrons": {"of_the_highest_filled_level": "In with 4 O has 17% (and gains 0.61 e), Zn with 3 O has 16% (and gains 0.33 e)", "closest_of_those_metals": "In–Zn at 2.94 Å, against 3.39 in the perfect film"}}, "end_over_the_start_eV": {"r²SCAN": 0.01, "HSE06": -0.09, "DD-PBE0": -0.06, "HISS": 0.13, "HSE06, relaxed": -0.1}, "barrier_eV": {"r²SCAN": 1.38, "HSE06": 1.41, "DD-PBE0": 1.45, "HISS": 1.66, "HSE06, relaxed": 1.41}, "barrier's_range_across_methods": {"eV": 0.27, "percent_of_their_mean": 19}, "zero-point_change_eV": -0.07, "rates": {"100 °C": {"prefactor_THz": 770.0, "log10_of_the_rate_per_second": {"r²SCAN": -3.8, "HSE06": -4.2, "DD-PBE0": -4.6, "HISS": -7.5, "HSE06, relaxed": -4.2}, "range_in_decades": 3.7, "H's_rate_over_D's": 7.7}, "250 °C": {"prefactor_THz": 130.0, "log10_of_the_rate_per_second": {"r²SCAN": 0.8, "HSE06": 0.5, "DD-PBE0": 0.2, "HISS": -1.9, "HSE06, relaxed": 0.5}, "range_in_decades": 2.6, "H's_rate_over_D's": 2.5}, "400 °C": {"prefactor_THz": 79.0, "log10_of_the_rate_per_second": {"r²SCAN": 3.5, "HSE06": 3.3, "DD-PBE0": 3.1, "HISS": 1.5, "HSE06, relaxed": 3.3}, "range_in_decades": 2.1, "H's_rate_over_D's": 2.0}}}]}], "note_on_the_runs": "A run of rough relaxations has up to four, with the time of all and the steps of the longest.", "run_times": ["rough r²SCAN relaxations of a search, in our DFT code, 15 runs (168 atoms): 342 to 614 s each on 8 vCPUs (AMD EPYC).", "rough r²SCAN bands, with their saddles and descents, in our DFT code, 29 runs (168 atoms): 185 to 2,492 s each on 8 vCPUs (AMD EPYC).", "r²SCAN saddle search and single point, in our DFT code, 4 runs (168 atoms): 274 to 321 s each on 8 vCPUs (AMD EPYC).", "single points in HSE06, DD-PBE0, HISS, with the search for lower states, in our DFT code, 6 runs (168 atoms): 40 to 52 s each on one H200.", "HSE06 saddle search and single point, in our DFT code, 3 runs (168 atoms): 31 to 39 s each on one H200.", "r²SCAN relaxation and single point, in our DFT code, 3 runs (168 atoms): 175 to 238 s each on 8 vCPUs (AMD EPYC).", "HSE06 relaxation and single point, in our DFT code, 3 runs (168 atoms): 26 to 38 s each on one H200.", "the whole cell's rough r²SCAN force constants, by finite differences, in our DFT code, 4 runs (168 atoms): 171 to 194 s each on one H200."]}